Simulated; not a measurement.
{"series": "Competing phases: perovskite SrTiO₃ with n times 1 Ti vacancy and 2 O vacancies, in the lowest arrangement found, stress-free", "what_changes": "the share", "about": "These values are gathered from the members' own records, and the series may have further members that aren't given here. A pair of members is compared in the methods that have both. The methods disagree on it if two put it in opposite orders, each by more than any stated margin, and it's otherwise too close to tell if one is within that margin. Signs are counted likewise. A percentage is null where the mean size is within the margin. Agreement between methods doesn't show that they're right.", "quantities": [{"quantity": "its energy over the compounds into which it could split, in meV per formula unit", "methods_and_checks": ["DFT in VASP at 0 K, in small ordered cells, from structures that the learned potential PET-MAD proposed. Each functional has its own relaxations, but for HSE06, which is on the r²SCAN+rVV10 structures. For such cells it has no check against measurements. A doped cell is one arrangement in one shape of cell, either of which can decide the sign of a change."], "members": [{"member": "n = 1 in 8 formula units, Sr₈Ti₇O₂₂", "r²SCAN+rVV10": 370.6, "PBEsol": 318.9, "LDA": 361.6, "HSE06": 318.7}, {"member": "n = 1 in 4 formula units, Sr₄Ti₃O₁₀", "note": "The perovskite cell ends in another form in PBEsol than in r²SCAN+rVV10 and the LDA, so their values are for different structures, in which some distances differ by about 1.6 Å or more, even at one volume. From some starts the learned potential relaxed the perovskite cell into another structure, which it put about 52 meV per formula unit lower, so that cell is probably only metastable. The perovskite cell is partly rebuilt, since in PBEsol its framework has 1 bond that the ideal phase lacks. The functionals end in different forms of the perovskite cell, whose framework's bonds number 16 in r²SCAN+rVV10, 14 in PBEsol and 16 in the LDA. HSE06's energy for the perovskite cell isn't for the form that r²SCAN+rVV10 kept, but for another of that functional's relaxed forms, which HSE06 puts 118 meV per formula unit lower.", "r²SCAN+rVV10": 653.8, "PBEsol": 545.1, "LDA": 639.3, "HSE06": 415.8}], "agreement": {"margin": 1.5, "all methods": {"on_each_member's_sign": {"agree": 2, "disagree": 0}, "on_each_pair's_order": {"agree": 1, "disagree": 0}}, "PBEsol against r²SCAN+rVV10": {"on_each_member's_sign": {"agree": 2, "disagree": 0}, "on_each_pair's_order": {"agree": 1, "disagree": 0}, "mean_difference": -80.2, "mean_absolute_difference_as_percent_of_the_mean_size": 15.7, "mean_absolute_difference_in_changes_between_members_as_percent_of_their_mean_size": 20.1}, "LDA against r²SCAN+rVV10": {"on_each_member's_sign": {"agree": 2, "disagree": 0}, "on_each_pair's_order": {"agree": 1, "disagree": 0}, "mean_difference": -11.8, "mean_absolute_difference_as_percent_of_the_mean_size": 2.3, "mean_absolute_difference_in_changes_between_members_as_percent_of_their_mean_size": 1.9}, "HSE06 against r²SCAN+rVV10": {"on_each_member's_sign": {"agree": 2, "disagree": 0}, "on_each_pair's_order": {"agree": 1, "disagree": 0}, "mean_difference": -145.0, "mean_absolute_difference_as_percent_of_the_mean_size": 28.3, "mean_absolute_difference_in_changes_between_members_as_percent_of_their_mean_size": 65.7}}}]}